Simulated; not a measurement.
{"formula": "MnTi3Te6", "space_group": "R-3", "property": "magnetocrystalline anisotropy and orbital moments", "method": {"name": "r²SCAN with spin–orbit coupling, in the projected form, by second variation, summed by tetrahedra", "program": "dft", "known_error": "On 20 ferromagnetic metals in our tests, given their measured structures and orders, it had the measured easy direction for 16 and the anisotropy constant within a factor of two for 10, but another order can reverse its sign. r²SCAN has no unique form for spins that can tilt. On 60 random magnets with small cells, in the DFT code but with smearing, older PAW data and coarser k-meshes, the spin–orbit part in its multicollinear form, which we trust less, differed from the projected form's by a median of 21%, and had the other sign for 6. In the projected form, second variation came within 10% of self-consistent runs for 56 of the 58 of those that had both."}, "notes": ["The anisotropy is for 0 K, and includes the dipolar energy. We haven't tested the orbital moments against measurements.", "The remaining notes are on the crystal's structure and ground state.", "r²SCAN can give a metal moments that are too large, or that the real one lacks, and can choose the wrong order."], "values": {"anisotropy_constant_MJ_per_m3": -0.66, "anisotropy_energy_meV_per_magnetic_atom": -0.27, "easy_plane_at_right_angles_to": "c", "direction_is_clear_of_the_k_point_error": true, "spin_magnetisation_T": 0.13, "orbital_moments_μB": {"spins along c": {"Mn": 0.021, "Ti1": -0.002, "Ti2": -0.002, "Te": 0.001}, "spins along a": {"Mn": 0.039, "Ti1": -0.003, "Ti2": -0.01, "Te": 0.005}}}, "structure": {"cell": {"a": 6.757, "c": 19.959}, "sites": [["Mn", "3a", 0, 0, 0], ["Ti", "3b", 0, 0, 0.5], ["Ti", "6c", 0, 0, 0.1646], ["Te", "18f", 0.0011, 0.3406, 0.9166]], "relaxed_in": "r²SCAN", "starting_structure": "a guess, made by putting other elements into a known structure and scaling its cell"}, "ground_state": {"method": "r²SCAN", "program": "dft", "energy_above_hull_meV_per_atom": 12, "magnetic_order": "ferrimagnetic"}, "notes_on_the_results": {"notes": ["In the calculated order, spins are opposed in all of the Mn–Ti2 pairs at 3.29 Å and in none of the Ti1–Ti2 pairs at 3.90 Å. An element's sites are numbered as they come in the structure. The real crystal's pattern can be another.", "Spin–orbit coupling is added to the collinear state by second variation. In r²SCAN the spin moments within atomic spheres are Mn 4.25, Ti1 −0.52, Ti2 −0.54, Te 0.06 μB. The magnetic atoms are taken to be those of Mn, Ti1 and Ti2.", "The spins lie in the plane at right angles to c. Along c they cost 0.271 meV per magnetic atom more, so K = −0.66 MJ/m³, to within about 0.09 from the k-points and how they are summed.", "In meV per magnetic atom, the energy along a less that along c is made of −0.185 from spin–orbit coupling in second variation with smearing, −0.077 from removing the smearing and −0.010 from the dipolar fields between the atoms (without a sample's shape). Half the change in each element's spin–orbit energy is Mn −0.110, Ti −0.018, Te −0.072. That splits what two elements cause together equally between them, and would add up to the first part if second order were exact.", "Orbital moments are means over a site's atoms, projected on orthogonalised (Löwdin) atomic orbitals, in second variation, and positive where parallel to the atom's spin.", "The anisotropy field 2|K|/M would be 12.9 T, but no field, magnetic hardness or energy product is given as a value where μ₀M is under 0.2 T.", "The dipolar part is summed over the spin density of the run without spin–orbit coupling. It leaves out each atom's field on itself, taking an atom to be all the points that lie nearest to it.", "In its projected form, r²SCAN sees the spin density only along the direction that is being tested, so a tilt of the spins away from that direction has no exchange field.", "The finest k-mesh has 5,292 points. The directions' energies are summed on it by tetrahedra, which have no smearing but converge more slowly with the k-mesh. The density, the spin and orbital moments and the elements' shares have a Gaussian smearing of 0.1 eV. The PAW data and the cutoff, of 528 eV, are the defaults of the DFT code."]}, "run_times": {"this_property": ["r²SCAN single point (10 atoms, 196 k-points, spin-polarised): 18 s on 8 vCPUs (Intel Xeon).", "NumPy and SciPy, dipolar sum over the spin density: 4 s on 8 vCPUs (Intel Xeon).", "r²SCAN single point with force-theorem magnetic anisotropy, continued from the converged state, 2 runs (10 atoms, 196 k-points, spin-polarised): 2.7 min (1,568-point k-mesh for the non-self-consistent bands) and 5.8 min (5,292-point k-mesh for the non-self-consistent bands) on 8 vCPUs (Intel Xeon).", "Together these used 71 vCPU-minutes."]}}